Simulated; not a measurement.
{"formula": "HfNb6Sn6", "space_group": "P6/mmm", "property": "Bader charges", "method": {"name": "r²SCAN, with Bader's analysis of the density", "program": "our DFT code", "known_error": "In our tests on over 100 crystals, our DFT code's and VASP's mean charges of an element differed by 0.01 e in the median, and by about 0.3 e at most, in perchlorates, where our DFT code's match a calculation with all the electrons."}, "notes": ["Sites are numbered by element in the order of the structure's list, and are given only where an element's atoms differ by 0.05 e or more.", "A Bader charge is not an oxidation state: in a salt it's usually smaller, and in an alloy it also counts how the atoms share the space.", "Our own script averages the atoms' charges, and gives any maximum of the density on a bond between two like atoms of a non-metal or metalloid to those atoms.", "Electrons between the atoms, as in an electride, count as an atom's unless the density has a maximum there.", "The values leave out spin–orbit coupling."], "structure": {"cell": {"a": 5.73, "c": 9.575}, "sites": [["Hf", "1a", 0, 0, 0], ["Nb", "6i", 0.5, 0, 0.2477], ["Sn", "2c", "1/3", "2/3", 0], ["Sn", "2d", "1/3", "2/3", 0.5], ["Sn", "2e", 0, 0, 0.319]], "relaxed_in": "r²SCAN", "starting_structure": "a guess, made by putting other elements into another crystal's structure, and relaxing or resizing it with learned potentials"}, "values": {"mean_charges_e": {"Hf": 1.37, "Nb": 0.52, "Sn": -0.75}, "charges_of_unlike_sites_e": {"Sn1": -1.03, "Sn2": -0.46, "Sn3": -0.75}, "mean_basin_volumes_Å3": {"Hf": 18.2, "Nb": 16.9, "Sn": 25.4}}, "ground_state": {"method": "r²SCAN", "program": "our DFT code", "energy_above_hull_meV_per_atom": 0, "magnetic_order": "none"}, "run_times": {"this_property": ["Our DFT code, r²SCAN single point with Bader charges (13 atoms, 486 k-points): 44 s on 4 vCPUs (AMD EPYC)."]}}